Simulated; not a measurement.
{"property": "cleavage with guests", "host": "Ir", "host_structure": "fcc", "plane": "(1 1 1)", "guest": "Re on Ir sites", "coverage": "3.91 per nm², which is 1 in 4 of the plane's own cells", "series": ["The cleavage of fcc Ir on (1 1 1), with guests on Ir sites, 1 in 4 cells", "The cleavage of fcc Ir on (1 1 1), with Re on Ir sites"], "definition": "The guests lie in an ordered sheet at the cut. The work of separation is the energy to part the crystal at a cut, per unit area, and so is the sum of the two new faces' energies. The rigid one moves the two sides apart with no atom relaxed, and the traction is its slope with the opening. The relaxed work's change for each guest is the guest's energy on the new face less that in the crystal, which is the segregation energy in Rice and Wang's theory of embrittlement. A negative one weakens the crystal. The number of guests is fixed, as in a fast fracture, and every cell is neutral. The relaxed work takes them from their lowest form in the crystal to their lowest on a face, and the rigid one parts the crystal as it has relaxed around them. The rigid values are those of one cut. The cut one layer further along, or one that leaves the guests on the other half, can be weaker. Other defects of the same atoms in the crystal, such as an interstitial guest beside a vacancy, weren't searched, and may be lower. The z axis is the plane's normal, so a slab's upper face is (1 1 1).", "method": "r²SCAN in VASP 6.6.1 (a patched build), on 28 sites that are 15.5 Å thick, in a cell of 5.44 × 5.44 Å at 60°, with about 12.5 Å of vacuum once they're apart. The learned potential PET-MAD ranked the plane's cuts, of which r²SCAN's lowest was taken, and searched the clean faces for a reconstruction in this cell. It then relaxed the guest from the faces' outermost Ir sites, and from each sort of Ir site in the crystal, in 22 relaxations. r²SCAN relaxed the lowest forms, and every value and structure here is DFT's. In the crystal the plane's lattice and the cell's lean were held, and its height relaxed on the coarser mesh, so the traction at no opening isn't quite zero. Moments were tried with the guest in the crystal and on a face. In the guest's relaxations, the host's own atoms were given moments only on a face whose clean form has some. Proposed forms in which a layer peels off, or a whole dense plane of a clean face slides onto other sites, were left out, since in a metastable crystal they begin another phase. The slab's middle, with 4 of its atoms, was held as in the crystal. The rest was relaxed on 25 k-points, and the energy is on 75 k-points, with Methfessel–Paxton smearing of 0.16 eV and, where its faces differ, a dipole correction. A relaxation had that only if the slab has a gap and its two vacuum levels differ by over 1 eV. The closed cell has the same points in the plane, and its cut was opened by lengthening its third vector, with fewer points along that as it opens, which can move the curve's tail by up to 3% of the work. All values are from plane waves to 600 eV and the PAW datasets Ir_sv_GW and Re_sv_GW (but Re_pv in PBEsol). Stresses were corrected for the basis's Pulay stress. Moments, parallel on each face, were tried on any d elements among the atoms that lose bonds. A magnetic state is given if it's over 4 meV lower, so where moments are just setting in, a traction can be too high by a few per cent of the peak. PBEsol, RPBE and r²SCAN+rVV10 repeated the key energies, and the traction at r²SCAN's peak, as single points on its structures, strained to their own lattices, but for r²SCAN+rVV10, which is on r²SCAN's. The other functionals had the starting moments of r²SCAN's magnetic states, and tried no others. Bader's charges are from critic2. Neighbours are listed out to 3.32 Å, or to 1.22 times the nearest one's distance if that is more, and gaps are those on the k-mesh. There is no spin–orbit coupling, zero-point motion or temperature.", "known_errors": "On the cases calculated so far, the main method missed its check against published measurements, most of them taken from abstracts or at second hand: against solutes' measured enthalpies of segregation to elements' surfaces, the sign was right in 63 of 69. The size was off by 85% (0.33 eV) at the median of 30, and typically 1.7 times the measured one, and the order was right in 87% of the pairs whose measurements differ by over 30%. In a few tests, a finer k-mesh, a thicker slab or single points in a second code, our DFT code, moved a guest's change in the relaxed work by about 0.01 eV, or under 1% of its cell's work. A harder search of 9 random cases moved none by over 0.01 eV. Those forms are included, but a face, or a guest on a site, may have a lower one too. The changes in the rigid work and the traction depend far more on the guest's form, and on how it lies to the cut: with N in AlN, two equally low forms give the first as 0.0 and −1.0 eV. ", "change_in_the_relaxed_work_eV_per_guest": {"r2SCAN": 0.39, "PBEsol": 0.39, "RPBE": 0.43, "r2SCAN+rVV10": 0.38}, "agreement_on_that_change": "The methods agree on the sign. They span 0.05 eV, or 13% of their mean size.", "change_in_the_relaxed_work_percent": {"r2SCAN": 4.9, "PBEsol": 4.6, "RPBE": 6.4, "r2SCAN+rVV10": 4.0}, "change_in_the_rigid_work_eV_per_guest": {"r2SCAN": 0.53, "PBEsol": 0.51, "RPBE": 0.56, "r2SCAN+rVV10": 0.52}, "change_in_the_peak_traction_percent": {"r2SCAN": 5.4, "PBEsol": 4.2, "RPBE": 5.9, "r2SCAN+rVV10": 5.0}, "agreement_on_the_traction's_change": "The methods agree on the sign. They span 1.7 percentage points, or 33% of their mean size.", "relaxed_work_of_separation_J_per_m2": {"with_guests": {"r2SCAN": 5.29, "PBEsol": 5.57, "RPBE": 4.42, "r2SCAN+rVV10": 6.13}, "clean": {"r2SCAN": 5.04, "PBEsol": 5.33, "RPBE": 4.15, "r2SCAN+rVV10": 5.9}}, "peak_traction_GPa": {"with_guests": {"r2SCAN": 44.8, "PBEsol": 46.6, "RPBE": 39.5, "r2SCAN+rVV10": 47.3}, "clean": {"r2SCAN": 42.5, "PBEsol": 44.7, "RPBE": 37.3, "r2SCAN+rVV10": 45.1}}, "cut": {"bonds_broken_in_the_cell": "12 Ir–Ir of 2.72 Å", "outermost_atoms": "4 Ir on both faces", "gap_between_its_atomic_planes_ang": 2.22}, "perfect_crystal_r2SCAN": {"space_group": "Fm-3m (225)", "conventional_cell_to_which_the_indices_refer": {"a_ang": 3.843}, "atoms": [{"element": "Ir", "neighbours_ang": "12 Ir at 2.718", "bader_charge_e": 0.0}]}, "guest_in_the_crystal_r2SCAN": {"distance_from_the_cut's_middle_ang": 1.1, "neighbours_ang": "6 Ir at 2.702, 6 Ir at 2.718", "bader_charge_e": 0.79, "expansion_along_the_normal_on_the_coarser_mesh_ang": 0.04, "that_on_the_finer_mesh_estimated_from_its_remaining_stress_ang": 0.01, "starts_on_the_coarser_mesh": [{"start": "one of the search's", "ended": "as the one given"}], "structure": {"cell_ang": [[5.435, 0.0, 0.0], [2.718, 4.707, 0.0], [-2.718, -1.569, 15.57]], "atoms_ang": ["Ir 1.359 0.785 1.114", "Ir 2.718 1.569 3.329", "Ir 4.077 2.354 5.561", "Ir 5.434 3.137 7.785", "Ir 6.794 3.923 9.972", "Ir 8.159 4.711 12.253", "Ir 2.724 3.135 1.093", "Ir 4.077 3.922 3.329", "Ir 5.434 4.708 5.560", "Ir 6.794 5.494 7.785", "Ir 8.154 6.276 10.017", "Ir 9.512 7.054 12.253", "Ir 10.871 7.845 14.458", "Ir 4.077 0.791 1.093", "Ir 5.435 1.569 3.329", "Ir 6.794 2.352 5.560", "Ir 8.155 3.137 7.785", "Ir 9.512 3.923 10.017", "Ir 10.865 4.711 12.253", "Ir 12.230 5.492 14.458", "Ir 5.429 3.135 1.093", "Ir 6.794 3.923 3.373", "Ir 8.155 4.708 5.560", "Ir 9.512 5.492 7.784", "Ir 10.871 6.276 10.017", "Ir 12.230 7.061 12.231", "Ir 13.589 7.845 14.458", "Re 9.512 5.492 14.458"]}}, "guest_on_a_face_r2SCAN": {"face": "upper", "height_over_the_host's_outermost_atom_ang": -0.06, "neighbours_ang": "3 Ir at 2.620, 6 Ir at 2.718", "bader_charge_e": 0.67, "work_function_eV": {"upper_face": 5.49, "lower_face": 5.52}, "starts_on_the_coarser_mesh": [{"start": "one of the search's", "ended": "as the one given"}], "structure": {"cell_ang": [[5.435, 0.0, 0.0], [2.718, 4.707, 0.0], [0.0, 0.0, 25.8]], "atoms_ang": ["Ir 1.360 0.784 6.299", "Ir 2.719 1.569 8.462", "Ir 4.077 2.353 10.681", "Ir 5.436 3.138 12.907", "Ir 6.795 3.922 15.080", "Ir 8.158 4.709 17.369", "Ir 2.718 3.138 6.303", "Ir 4.077 3.922 8.462", "Ir 5.437 4.706 10.674", "Ir 6.795 5.491 12.907", "Ir 8.152 6.277 15.145", "Ir 9.513 7.055 17.369", "Ir 10.885 7.838 19.532", "Ir 4.077 0.784 6.303", "Ir 5.436 1.569 8.462", "Ir 6.795 2.354 10.674", "Ir 8.154 3.138 12.907", "Ir 9.513 3.920 15.145", "Ir 10.867 4.709 17.369", "Ir 12.231 5.506 19.532", "Ir 5.437 3.138 6.303", "Ir 6.795 3.922 8.461", "Ir 8.153 4.706 10.674", "Ir 9.513 5.491 12.907", "Ir 10.874 6.277 15.145", "Ir 12.231 7.060 17.363", "Ir 13.577 7.838 19.532", "Re 9.513 5.491 19.472"]}}, "clean_slab_r2SCAN": {"work_function_eV": 5.52, "largest_move_from_the_crystal's_sites_ang": 0.06}, "rigid_opening_with_guests_r2SCAN": {"columns": ["opening_ang", "energy_J_per_m2", "traction_GPa"], "rows": ["0 | 0.0 | 0.9", "0.25 | 0.593 | 38.8", "0.45 | 1.452 | 44.8", "0.65 | 2.321 | 41.2", "0.9 | 3.244 | 32.4", "1.4 | 4.432 | 16.2", "2.2 | 5.166 | 4.44", "apart | 5.45 | –"]}, "rigid_opening_clean_r2SCAN": {"columns": ["opening_ang", "energy_J_per_m2", "traction_GPa"], "rows": ["0 | 0.0 | 0.13", "0.25 | 0.559 | 36.9", "0.45 | 1.374 | 42.5", "0.65 | 2.193 | 38.8", "0.9 | 3.059 | 30.3", "1.4 | 4.162 | 15.0", "2.2 | 4.844 | 4.21", "apart | 5.117 | –"]}, "run_times": ["r²SCAN relaxation of the crystal, in VASP (1 atoms): 229 s on 16 vCPUs (AMD EPYC).", "a search of cuts and their faces on the learned potential PET-MAD (7 atoms): 72 s on 16 vCPUs (Intel Xeon).", "r²SCAN relaxation of a slab, in VASP (7 atoms): 129 s on 16 vCPUs (AMD EPYC).", "r²SCAN trial of moments, in VASP (7 atoms): 237 s on 16 vCPUs (Intel Xeon).", "r²SCAN relaxation of a slab, from a shake, in VASP (7 atoms): 463 s on 16 vCPUs (Intel Xeon).", "a search of faces in a wider cell on the learned potential PET-MAD (28 atoms): 228 s on 16 vCPUs (AMD EPYC).", "r²SCAN relaxation of a slab, in VASP, 2 runs (28 atoms): 318 to 937 s each on 32 vCPUs (AMD EPYC).", "r²SCAN trial of moments, in VASP, 3 runs (28 atoms): 713 to 896 s each on 32 vCPUs (AMD EPYC, Intel Xeon).", "r²SCAN relaxation of a slab, from a shake, in VASP (28 atoms): 2,228 s on 32 vCPUs (AMD EPYC).", "a search of a guest's sites on the learned potential PET-MAD (28 atoms): 71 s on 16 vCPUs (Intel Xeon).", "r²SCAN single point of the closed cell, in VASP, 3 runs (28 atoms): 291 to 722 s each on 32 vCPUs (AMD EPYC, Intel Xeon).", "r²SCAN single point of a slab, in VASP, 4 runs (28 atoms): 867 to 3,151 s each on 32 vCPUs (AMD EPYC, Intel Xeon).", "r²SCAN single point of a partly opened cut, in VASP, 12 runs (28 atoms): 610 to 1,535 s each on 32 vCPUs (AMD EPYC, Intel Xeon).", "PBEsol relaxation of the crystal, in VASP (1 atoms): 30 s on 16 vCPUs (AMD EPYC).", "PBEsol single point of the closed cell, in VASP, 2 runs (28 atoms): 295 to 3,344 s each on 32 vCPUs (AMD EPYC).", "PBEsol single point of a slab, in VASP, 4 runs (28 atoms): 320 to 4,804 s each on 32 vCPUs (AMD EPYC, Intel Xeon).", "PBEsol single point of a partly opened cut, in VASP, 2 runs (28 atoms): 283 to 4,040 s each on 32 vCPUs (AMD EPYC, Intel Xeon).", "RPBE relaxation of the crystal, in VASP (1 atoms): 33 s on 16 vCPUs (AMD EPYC).", "RPBE single point of the closed cell, in VASP, 2 runs (28 atoms): 279 to 425 s each on 32 vCPUs (AMD EPYC).", "RPBE single point of a slab, in VASP, 4 runs (28 atoms): 313 to 794 s each on 32 vCPUs (AMD EPYC, Intel Xeon).", "RPBE single point of a partly opened cut, in VASP, 2 runs (28 atoms): 302 to 412 s each on 32 vCPUs (AMD EPYC).", "r²SCAN+rVV10 single point of the closed cell, in VASP, 2 runs (28 atoms): 389 to 914 s each on 32 vCPUs (AMD EPYC, Intel Xeon).", "r²SCAN+rVV10 single point of a slab, in VASP, 4 runs (28 atoms): 708 to 1,079 s each on 32 vCPUs (AMD EPYC, Intel Xeon).", "r²SCAN+rVV10 single point of a partly opened cut, in VASP, 2 runs (28 atoms): 936 to 1,095 s each on 32 vCPUs (AMD EPYC, Intel Xeon).", "r²SCAN relaxation of the crystal with its guest, in VASP (28 atoms): 986 s on 32 vCPUs (AMD EPYC)."]}